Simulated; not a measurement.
{"what": "One Ar atom of 75 eV hits fluorinated monoclinic HfO₂(-111), with 18.3 F per nm², along the normal, as an ion from a plasma would", "aimed_at": "point 1 of an evenly scattered sequence", "series": "Other records change one of the energy, the projectile, the angle, the aim and the surface.", "method": "Born–Oppenheimer dynamics on r²SCAN forces from plane-wave PAW DFT in VASP, at a cutoff of 400 eV, with the PAW files F_GW_new, Hf_sv_GW, O_GW_new and Ar_GW, the Γ point, Gaussian smearing of 0.08 eV and no dipole correction. Our script moved the atoms by velocity Verlet, with a varying time step. The slab was relaxed in r²SCAN, to forces of 0.04 eV/Å, and starts at rest, with no thermal or zero-point motion. The Ar arrives as a neutral atom with 75 eV far from the surface, and stands for an ion that has been neutralised on its way in. The atoms at the slab's back are on weak springs, with friction and a mass of at least 16 daltons, so that they take up the shock as a deep solid would. Atoms over 4.6 Å to the side of the first contact have a weaker friction, which takes up what would have spread sideways, unless the projectile has touched them or they're off their sites. Spin-polarised states are tried as atoms come loose. They're also tried every 70 steps while a bond is broken. From 701 fs on, up to 32 more trials come every four steps while a recoil of B, C, N, O, S, Se, Mo or W that has been torn from its bonds has no moment, or has come back with a high spin (when a lower one is tried), and up to 20 of them every ten steps while a bond is broken and there's no spin. A torn recoil counts as loose. If a trial's state is lower, and the atom or group that gains the moment is loose, that gets the difference back as motion, having been pulled back by too high a state. Otherwise the difference is lost. Whatever comes clear of the slab is taken out of the cell, and its energy is corrected for the rest of its way by calculating it and the slab apart. The run ends 60 fs after the last atom had 1 eV or was on its way out, or at a limit of time or steps. It goes on for up to 510 fs after the hardest collision while a halogen, or a projectile heavier than He, is driven in and most of the energy is potential, since it may then rebound. This one reached its limit at 701 fs, and was continued while something was on its way out, for up to half as long again. If a bond has changed, an atom other than H is over 2 Å from its place, or the slab has gained or lost an atom, it's then relaxed with its back held, which is a sudden quench.", "surface": "The slab was cut from the bulk crystal, with 3 trilayers, of which the lowest is held. Some of the top layer's O were each exchanged for two F, at places that were sought with the learned potential PET-MAD and ranked in r²SCAN+rVV10. That layer is an oxyfluoride, with about a quarter of the F below the surface. Its back has the same ending, which is held too. The cell is Hf₃₆O₄₈F₄₈, over 131 Å², and 10.8 Å thick. Here only 45 atoms count as its back, and the rest are free.", "known_errors": "This is one trajectory, and no yield or mean. The first collision changes smoothly with the aim and the energy, but what leaves and what damage stays can change wholly with a shift of a few tenths of an Å, as a real surface's vibrations would bring. The surface is undamaged, where one under a plasma is soon disordered. The electrons stay in their ground state, so an ion's neutralisation energy and any heating of the electrons are left out. Along the part of its path that lies no more than 1 Å outside the slab, Lindhard and Scharff's formula puts the projectile's loss to them at 6.0 eV (8% of its energy), which is only a rough guide for so slow an atom, and ignores the slab's gap, which should lessen it. The usual cells' sizes and frictions were tested with the learned potential NEP89 and a ZBL repulsion, on 780 impacts of Ar at 25 to 75 eV on 13 surfaces, against cells of about 800 to 1,500 atoms, which for the amorphous ones were wider but no deeper. The projectile's fate was the same in 97%, and the energy that it kept differed by a mean 0.4% of the impact's. Where either cell lost an atom off its top, both lost as many in about 70%. The counts of broken bonds differed by 28% of their mean. This sort of impact hasn't been checked against measurements.", "doubts": ["Some of these results are doubtful; see the notes after them."], "depths": "Depths count down from the host's top, which is the highest atom of its own elements in the slab at rest, outside any loose molecule, and are negative above that. Bonds are judged by distance.", "first_atoms_near_the_line_of_flight_in_r²SCAN": [{"atom": "F", "depth_Å": -0.96, "off_the_line_by_Å": 1.14, "bonded_to": "2 Hf", "its_shortest_bond_Å": 2.0, "Bader_charge_e": -0.71}, {"atom": "Hf", "depth_Å": 0.48, "off_the_line_by_Å": 1.3, "bonded_to": "3 O and 4 F", "its_shortest_bond_Å": 1.96, "Bader_charge_e": 2.69}, {"atom": "O", "depth_Å": 0.09, "off_the_line_by_Å": 1.92, "bonded_to": "3 Hf", "its_shortest_bond_Å": 1.96, "Bader_charge_e": -1.25}, {"atom": "F", "depth_Å": 1.08, "off_the_line_by_Å": 0.93, "bonded_to": "3 Hf", "its_shortest_bond_Å": 2.13, "Bader_charge_e": -0.78}], "the_trajectory_in_r²SCAN": {"fs": 806, "steps": 331, "the_projectile's_greatest_depth_Å": 2.17, "its_closest_approaches_Å": {"F": 1.5, "Hf": 1.73, "O": 1.38}, "falls_to_a_lower_electronic_state": ["0.04 eV at 67 fs"], "what_came_clear": [{"what": "HfF₄", "through": "the top", "clear_after_fs": 806, "from_depths_Å": [0.0, -0.3, -0.6, -0.9, -1.8], "kinetic_energy_far_away_eV": 2.62, "degrees_from_the_normal": 37, "cost_of_the_rest_of_its_way_when_taken_out_eV": 0.07, "kinetic_energy_of_spinning_and_vibrating_then_eV": 1.16}], "greatest_kinetic_energy_of_one_of_the_slab's_atoms_eV": {"O": {"in_the_trajectory": 17.85, "from_a_head-on_collision_of_two_free_atoms": 61.26}, "Hf": {"in_the_trajectory": 6.15, "from_a_head-on_collision_of_two_free_atoms": 44.83}, "F": {"in_the_trajectory": 11.63, "from_a_head-on_collision_of_two_free_atoms": 65.53}}, "where_the_energy_is_at_the_end_eV": {"the_motion_of_all_that_left": 3.78, "the_motion_of_all_that_stayed": 10.12, "potential_energy": 12.88, "taken_up_by_friction": 49.24, "lost_in_changes_of_electronic_state": 0.05, "lost_by_the_total's_error": -1.06}, "some_steps": {"columns": ["fs", "the projectile's depth, Å", "its kinetic energy, eV", "its nearest atom, Å", "the slab's kinetic energy, eV", "the potential energy, eV"], "rows": [[0.7, -4.0, 75.02, "F 3.25", 0.0, -0.02], [4.1, -3.35, 74.91, "F 2.65", 0.0, 0.1], [7.5, -2.7, 73.67, "F 2.09", 0.01, 1.31], [11.0, -2.05, 67.28, "F 1.63", 0.6, 7.11], [14.7, -1.41, 56.93, "F 1.51", 5.95, 12.14], [18.8, -0.79, 48.73, "Hf 1.89", 12.09, 14.13], [22.3, -0.31, 38.13, "Hf 1.73", 11.55, 25.4], [23.3, -0.19, 36.01, "Hf 1.73", 11.65, 27.45], [102.3, 1.43, 0.63, "F 2.11", 22.33, 47.43], [356.9, 0.93, 0.78, "O 2.52", 18.5, 27.68], [578.7, -1.52, 0.84, "F 2.51", 14.77, 20.07], [806.3, -2.91, 0.11, "F 3.32", 13.87, 12.8]]}}, "the_hardest_collision": {"about": "The step with the greatest force on the projectile, before anything had left. Its potential energy counts from the slab at rest and the projectile far away, and is a single point in each method on r²SCAN's structures.", "fs": 22.3, "depth_Å": -0.31, "nearest_atom": "Hf", "distance_Å": 1.73, "r²SCAN_force_eV_per_Å": 39.6, "the_projectile's_kinetic_energy_eV": 38.13, "potential_energy_eV": {"r²SCAN": 25.4, "r²SCAN+rVV10": 25.14, "PBEsol": 24.07, "RPBE": 26.55}, "the_methods'_spread": "2.48 eV, which is 3% of the impact's energy"}, "afterwards": {"about": "The slab was relaxed in r²SCAN to forces of 0.04 eV/Å, which can leave a few tenths of an eV of strain. The lasting energy is that of this slab, and of each atom or group that was taken out, relaxed and at rest, over the untouched slab's and the free projectile's. The other methods' are single points on r²SCAN's structures.", "lasting_energy_eV (negative is downhill)": {"r²SCAN": 3.09, "r²SCAN+rVV10": 3.75, "PBEsol": 2.58, "RPBE": 0.35}, "methods_on_its_sign": "they agree", "starting_places_with_no_like_atom_within_1_Å": "2 Hf, 1 O and 8 F", "the_projectile's_place": "-1.02 3.43 2.97", "the_furthest_moves_of_over_1_Å": ["F from -5.38 2.56 0.96 to -8.09 2.18 0.88", "F from 0.90 -0.24 -1.08 to 1.11 1.58 0.91", "F from 0.62 4.60 -0.72 to -1.71 5.32 0.33", "F from 2.51 4.14 1.19 to 0.90 5.31 0.13", "F from 0.88 6.24 0.96 to 0.24 8.20 1.02", "O from 3.35 -0.26 -1.43 to 1.72 -0.21 -1.53", "F from 3.97 1.53 0.33 to 4.20 0.74 -1.06", "F from -3.76 0.47 1.19 to -3.79 1.89 1.49", "Hf from -1.10 -0.69 -0.48 to -0.55 0.30 -1.07"]}, "starting_structure": {"about": "36 atoms at and beneath the first contact, relaxed in r²SCAN. All places are in Cartesian Å, with x and y from the aim, and z from the host's top. The line of flight crosses x = y = 0 at z = 3.78.", "cell": [[11.87, 0.0, 0.0], [-4.945, 11.033, 0.0], [0.0, 0.0, 24.8]], "r²SCAN_gap_on_these_k-points_eV": 5.22, "atoms": ["F -0.35 3.53 1.78", "F -1.01 -3.82 1.78", "F 1.84 -3.21 1.19", "F -3.76 0.47 1.19", "F 0.22 -1.12 0.96", "F 2.80 -0.61 0.89", "F -2.80 3.07 0.89", "F 1.07 1.84 0.64", "F -2.29 -2.15 0.33", "F 3.97 1.53 0.33", "Hf -0.69 3.01 0.00", "Hf -1.35 -4.34 0.00", "O -1.52 1.18 -0.09", "O 4.09 -2.50 -0.09", "Hf 1.99 -2.06 -0.30", "Hf -3.61 1.62 -0.29", "Hf -1.10 -0.69 -0.48", "F -0.04 -2.76 -0.73", "F 0.62 4.60 -0.72", "Hf 2.21 1.47 -0.98", "Hf -4.06 -2.20 -0.98", "F 0.90 -0.24 -1.08", "O -3.17 -0.35 -1.21", "O 3.09 3.33 -1.21", "O 3.35 -0.26 -1.43", "O -2.25 3.42 -1.43", "O 0.46 2.26 -1.71", "O -1.10 -1.10 -2.42", "O 1.71 -2.06 -2.73", "O 2.50 1.56 -3.08", "Hf -2.79 -0.16 -3.35", "O -1.51 1.39 -3.54", "Hf 2.99 -0.50 -3.55", "Hf 0.44 2.02 -3.77", "Hf -0.03 -2.00 -3.97", "O 0.94 -0.04 -4.25"]}, "notes_on_the_results": {"doubts": ["The run reached its limit of time at 701 fs, and was stopped at 806, while an atom was still fast or loose or might rebound, so more might yet have happened."]}, "run_times": ["r²SCAN relaxation in VASP (132 atoms): 1,731 s on 32 vCPUs (AMD EPYC).", "single points of a free atom or molecule in VASP, in several spin states (r²SCAN), 2 runs (1 to 5 atoms): 32 to 499 s each on 16 vCPUs (AMD EPYC).", "a leg of a r²SCAN trajectory in VASP, 8 runs (133 atoms): 2,666 to 7,564 s each on 32 vCPUs (AMD EPYC, Intel Xeon).", "single points in VASP (r²SCAN, r²SCAN+rVV10, PBEsol, RPBE), 3 runs (128 to 133 atoms): 383 to 612 s each on 32 vCPUs (AMD EPYC, Intel Xeon).", "single points of a free atom or molecule in VASP, in several spin states (r²SCAN, r²SCAN+rVV10, PBEsol, RPBE), 2 runs (1 to 5 atoms): 54 to 518 s each on 16 vCPUs (AMD EPYC).", "r²SCAN relaxation in VASP, after an impact (128 atoms): 4,693 s on 32 vCPUs (Intel Xeon).", "r²SCAN relaxation in VASP, after an impact (5 atoms): 633 s on 4 vCPUs (Intel Xeon).", "r²SCAN single point in VASP, with Bader's charges by critic2 (132 atoms): 262 s on 32 vCPUs (AMD EPYC)."]}